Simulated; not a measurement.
{"formula": "NiSc6S4", "space_group": "Cmcm", "property": "orbital make-up of the electronic states", "method": {"name": "r²SCAN, with Löwdin's projections of the states", "program": "our DFT code", "known_error": "In our tests on 61 crystals, our DFT code and VASP agreed within 0.05 eV on a centre and 1 point on a share nine times in ten, but another choice of orbitals often changes a share by 10 to 60% of itself, and typically moves a centre by 0.1 eV, or by 0.3 for an early metal's d and 0.7 for a metal's p."}, "notes": ["Our DFT code projects the states on free atoms' orbitals, made orthogonal by Löwdin's method, and our own script averages over energy, so counts and shares are approximate.", "A shell's centre is the mean energy of the middle 80% of its filled states, over all its element's atoms, and its marks are the means around their 10% and 90% points. Its count includes its share of the bonds, so a formally empty shell has one too.", "Energies are from the Fermi level, and states are counted down to −12 eV, or −17 for Sc 3d and S 3p. A shell may have gaps between its marks, so its centre is a mean and needn't be a level. Weight in a distant band can pull a mark far out, and the centre too.", "Densities of states are of both spins, and are converged to about 5%, except beside narrow peaks and in dips. Those at the Fermi level are averaged over about 0.1 eV, so beside a steep edge they take in its tail.", "The rest of the states lies in shells that aren't named, such as most elements' outer s, or in no orbital, as between the atoms. Most metals' empty p shells aren't projected on, so their neighbours' counts and shares take in part of that weight.", "The d shell of Sc is wide enough to take in part of the neighbours' states, so its weight in the filled states and at the Fermi level can be too high."], "values": {"filled_shells": {"Ni 3d": {"electrons_per_atom": 8.8, "centre_eV": -2.08, "lower_mark_eV": -2.3, "upper_mark_eV": -1.6}, "Sc 3d": {"electrons_per_atom": 1.9, "centre_eV": -2.72, "lower_mark_eV": -8.2, "upper_mark_eV": -0.3}, "S 3p": {"electrons_per_atom": 4.8, "centre_eV": -5.49, "lower_mark_eV": -6.8, "upper_mark_eV": -4.3}}, "states_at_the_fermi_level_per_eV_per_atom": 0.46, "mean_states_per_eV_per_atom_in_ranges_from_the_fermi_level": {"−1.5 to 0 eV": 0.48, "−0.3 to 0 eV": 0.49, "0 to 0.3 eV": 0.59, "0 to 1.5 eV": 0.82}, "shares_at_the_fermi_level_percent": {"Sc 3d": 75, "Ni 3d": 7, "S 3p": 4, "the rest": 14}, "states_at_the_fermi_level_per_eV_per_atom_of_its_element": {"Ni 3d": 0.37, "Sc 3d": 0.62, "S 3p": 0.056}}, "structure": {"cell": {"a": 3.591, "b": 12.038, "c": 18.669}, "sites": [["Ni", "4c", 0, 0.1662, 0.25], ["Sc", "4a", 0, 0, 0], ["Sc", "4c", 0, 0.8217, 0.25], ["Sc", "8f", 0, 0.274, 0.0914], ["Sc", "8f", 0, 0.4417, 0.6675], ["S", "8f", 0, 0.0845, 0.6256], ["S", "8f", 0, 0.3591, 0.5395]], "relaxed_in": "r²SCAN", "starting_structure": "a guess, made by putting other elements into another crystal's structure, and relaxing or resizing it with learned potentials"}, "ground_state": {"method": "r²SCAN", "program": "our DFT code", "energy_above_hull_meV_per_atom": 3, "magnetic_order": "none"}, "notes_on_the_results": {"notes": ["Within 1.5 eV of the Fermi level the density of states, per eV and atom and averaged over about 0.1 eV, is highest (1.08) at +1.00 eV. Within 1.5 eV of the Fermi level it is lowest (0.11) at the lower end of that range."]}, "run_times": {"this_property": ["Our DFT code, r²SCAN single point with density of states (22 atoms, 300 k-points, 1,444-point k-mesh for the density of states): 2.0 min on 16 vCPUs (AMD EPYC)."]}}